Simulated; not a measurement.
{"reaction": "SnCl2 + SiHCl → Sn(SiHCl2)Cl", "what": "Insertion in the gas: SiHCl inserts into the Sn–Cl bond.", "about": "One reaction of two uncharged molecules in the gas. The first is a precursor for atomic layer or chemical vapour deposition, a fragment of one or the product of its earlier exchanges, and the other a co-reactant, etchant, by-product or radical that it may meet. Such reactions run where doses overlap, and are only analogues of those on a surface. The reaction was listed by rule, so the same pair may react faster in another way, and its molecules may never have been made. Each is taken as a monomer, though some, such as BH3 and many of Al's, dimerise. Formulas show which atoms are joined, and no multiple bonds.", "method": {"program": "PySCF 2.15.1, in Gaussian basis sets with density fitting. Elements beyond Kr have scalar-relativistic core potentials, and lighter ones no relativity.", "search": "The learned potential OrbMol-v2 searched each molecule's shapes, conformers and spins. It sought the path from random guesses with the bonds half made, and by drawing the free molecules together, and followed each saddle down on both sides. Isomers of one complex are taken to interconvert freely.", "structures": "The lowest few forms of each molecule and the lowest path's saddles were relaxed in ωB97X-D3(BJ), in def2-TZVP with def2-SVP on C and H. So were that path's intermediates, and the reactants' complex and the deepest one where the potential binds them by over 34 kJ/mol, in one whole spin. That functional also gave the harmonic vibrations (by finite differences), the dipoles, the Mayer bond orders and the Hirshfeld charges, whose free atoms are spherical, spin-restricted Hartree–Fock ones.", "energies": "Single points on those structures in def2-TZVPD, with no counterpoise correction. ωB97M-V is the main method, and each molecule has the spin that is lowest in it. Open shells are unrestricted, and so is a singlet saddle, pair's complex or molecule with a partly filled d shell, where ωB97X-D3(BJ) finds that lower. Those states were tested for stability only in that functional, from which the others start. The d⁰ molecules of Cr, Ru and Os were tested too, unless a doubt says otherwise, but are taken as open shells only where all four functionals prefer that by 8 kJ/mol or more, since exact exchange favours it. Other singlet molecules are restricted and untested. r²SCAN has no exact exchange, and usually puts barriers too low. Spin–orbit coupling is left out, but for the levels of free O, OH and halogen atoms, which are from separate first-order PBE0 runs in our DFT code.", "CCSD(T)": "On restricted Hartree–Fock orbitals with a frozen core, in def2-TZVPP, plus MP2's change on going to def2-QZVPP. It isn't extrapolated to a complete basis. Transition metals' outer s and p shells, and the d shells of Ga to Br and In to I, are correlated in these valence bases with no counterpoise correction, which overbinds their saddles and complexes (by up to 26 kJ/mol, or 39%, in a few tests in MP2).", "thermal_terms": "Ideal gases at 1 bar, of rigid rotors with unscaled harmonic vibrations, each in one conformer. The entropy of modes under about 100 cm⁻¹ is damped by Grimme's formula. All the methods share these terms.", "rates": "Transition-state theory from the free reactants over each saddle, with Eckart's tunnelling. That is in series with their meeting, as hard spheres 5 Å across, and with the products' parting, by detailed balance with such a meeting (or for a single product, with its falling apart at kT/h). They're forward rates, in the limit of high pressure, with any complex in a steady state. An error of 10 kJ/mol changes one eightfold at 300 °C. The shared entropies' error can be tenfold too, and isn't in the spread."}, "known_errors": ["Against measurements on small molecules, ωB97M-V missed three of our five marks. Its reaction enthalpies are off by 7 kJ/mol on average (8%) in 27 cases with no transition metal, which passed, and by 20 (24%) in 14 with one, which missed. Its 16 rates of abstraction are off threefold on average, which passed. Its 12 other rates are off twentyfold, and their changes between like cases by 106%, which missed. The worst are its only two of transition metals: Ti(NMe2)4 with NH3 is ten million times too slow, for no known reason, and Fe(CO)4 with H2, which changes spin, 20,000 times too fast. Its 20 activation energies are off by 7 kJ/mol (42%), which missed. In that order CCSD(T), which lacks that Ti case, is off by 6%, 16%, elevenfold, eightfold and 21%. Four more cases have no calculated rate. Nearly all the rates are of silanes and germanes, and none is of Mo, W, Ru, Rh or Ir, nor of an exchange between centres, a silylation, an addition to an oxo or a transfer of O.", "In 47 random cases with a rate, most of them small, a separate search from other random starts gave one over ten times higher in 1 (2%), by 300,000 times, and over ten times lower in 2.", "DFT refines only the potential's lowest saddle for a stage, unless that fails. "], "molecules": {"SnCl2": {"spin": "singlet", "reacting_bonds": ["Sn–Cl 2.35 Å, order 1.01"], "charges_e": ["Sn +0.49"], "dipole_D": 3.31, "symmetry_number": 2}, "SiHCl": {"spin": "singlet", "dipole_D": 1.05, "symmetry_number": 1}, "Sn(SiHCl2)Cl": {"spin": "singlet", "reacting_bonds": ["Sn–Si 2.58 Å, order 0.89", "Si–Cl 2.10 Å, order 1.04"], "charges_e": ["Sn +0.34", "Si +0.19"], "dipole_D": 2.3, "symmetry_number": 1}}, "the_parted_bond_in_the_product": "Sn–Cl 3.21 Å, order 0.15", "reaction_enthalpy_at_298_K_kJ_mol": {"ωB97M-V": -145.3, "PW6B95-D3(BJ)": -154.7, "PBE0-D3(BJ)": -168.6, "r²SCAN-D4": -167.9, "CCSD(T)": -149.1, "range": "23.3 kJ/mol, 15% of their mean size", "signs": "agree"}, "of_which_zero_point_kJ_mol": 10.2, "reaction_entropy_at_298_K_J_mol_K": -159.6, "ωB97M-V_reaction_free_energy_at_1_bar_kJ_mol": {"100 °C": -84.8, "200 °C": -67.6, "300 °C": -50.4, "400 °C": -33.2}, "paths": [{"whole_spin": "singlet", "tries": 64, "path": "The lowest found. A lower one may exist.", "stages": [{"no_barrier": "On the potential the free reactants can fall together into the product with no barrier. ωB97X-D3(BJ) single points at 22 places on that approach, from +0 to -191 kJ/mol over those molecules in their lowest spins, show none over 4 kJ/mol, though one between two of them wouldn't show, and that functional and basis tend to bind more than ωB97M-V does."}], "lowest_complexes_found": [{"what": "the reactants' complex", "enthalpy_over_the_free_reactants_at_298_K_kJ_mol": {"ωB97M-V": -108.6, "PW6B95-D3(BJ)": -120.9, "PBE0-D3(BJ)": -126.1, "r²SCAN-D4": -127.1, "range": "18.5 kJ/mol, 15% of their mean size", "signs": "agree"}, "entropy_at_298_K_J_mol_K": -164.7, "parting": ["Sn–Cl 2.57 Å, order 0.51"], "forming": ["Sn–Si 3.10 Å, order 0.26", "Si–Cl 2.29 Å, order 0.72"], "other_bonds_between_the_two": ["Sn–H 2.02 Å, order 0.35"], "charge_on_the_first_reactants_atoms_e": 0.08}]}], "rates": {"no_saddle": "The methods enter only by the reaction's free energy, so their agreement says nothing of the rate's error.", "°C": [100, 200, 300, 400], "log10_rate_constant_cm3_per_molecule_and_s": {"hard spheres": [-9.5, -9.4, -9.4, -9.4]}, "ωB97M-V_log10_chance_per_collision": [0.0, 0.0, 0.0, 0.0], "ωB97M-V_limited_at_300_°C_by": "the reactants' meeting, so this is only a ceiling, and the need to line up can make the real rate far lower"}, "doubts": ["A single product has to lose its energy in collisions, so at a reactor's low pressure the rate can be far lower, or the product may fall apart in another way."], "run_times": ["search over shapes, conformers and spins, with the learned potential OrbMol-v2, 3 runs (3 to 6 atoms): 10 to 26 s each on 4 vCPUs (AMD EPYC).", "ωB97X-D3(BJ) relaxations and vibrations, and single points in four functionals, in PySCF, 2 runs (3 atoms): 33 to 57 s each on 4 vCPUs (AMD EPYC).", "ωB97X-D3(BJ) relaxations and vibrations, and single points in four functionals, in PySCF (6 atoms): 332 s on 8 vCPUs (AMD EPYC).", "search for a reaction's path, with the learned potential OrbMol-v2 (6 atoms): 94 s on 16 vCPUs (AMD EPYC).", "ωB97X-D3(BJ) single points along a path, in PySCF (6 atoms): 123 s on 8 vCPUs (Intel Xeon).", "ωB97X-D3(BJ) relaxation of a complex, its vibrations, and single points in four functionals, in PySCF (6 atoms): 256 s on 8 vCPUs (Intel Xeon).", "CCSD(T) in a triple-zeta basis, and MP2 in that and a quadruple-zeta one, in PySCF, 2 runs (3 atoms): 40 to 56 s each on 4 vCPUs (AMD EPYC).", "CCSD(T) in a triple-zeta basis, and MP2 in that and a quadruple-zeta one, in PySCF (6 atoms): 458 s on 8 vCPUs (Intel Xeon)."]}